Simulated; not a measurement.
{"formula": "Sr6AlIr2O12", "space_group": "C2/m", "property": "orbital make-up of the electronic states", "method": {"name": "r²SCAN, with Löwdin's projections of the states", "program": "our DFT code", "known_error": "In our tests on 61 crystals, our DFT code and VASP agreed within 0.05 eV on a centre and 1 point on a share nine times in ten, but another choice of orbitals often changes a share by 10 to 60% of itself, and typically moves a centre by 0.1 eV, or by 0.3 for an early metal's d and 0.7 for a metal's p."}, "notes": ["Our DFT code projects the states on free atoms' orbitals, made orthogonal by Löwdin's method, and our own script averages over energy, so counts and shares are approximate.", "A shell's centre is the mean energy of the middle 80% of its filled states, over all its element's atoms, and its marks are the means around their 10% and 90% points. Its count includes its share of the bonds, so a formally empty shell has one too.", "What a shell has below the lowest energy that is counted, as in the 2s bands of N, O and F, is left out, so its count can be short.", "Energies are from the Fermi level, and states are counted down to −12 eV. A shell may have gaps between its marks, so its centre is a mean and needn't be a level. Weight in a distant band can pull a mark far out, and the centre too.", "Densities of states are of both spins, and are converged to about 5%, except beside narrow peaks and in dips. Those at the Fermi level are averaged over about 0.1 eV, so beside a steep edge they take in its tail.", "The rest of the states lies in shells that aren't named, such as most elements' outer s, or in no orbital, as between the atoms. Most metals' empty p shells aren't projected on, so their neighbours' counts and shares take in part of that weight.", "The empty d shell of Sr is projected on for the shares, and not for the counts.", "The d shell of Sr is wide enough to take in part of the neighbours' states, so its weight at the Fermi level can be too high.", "These states are calculated without spin–orbit coupling, which would split Ir 5d.", "The remaining notes are on the crystal's structure and ground state.", "Without a U, r²SCAN can turn an insulating oxide or halide with moments into a metal.", "The magnetic orders were compared without spin–orbit coupling, which is strong on Ir, and can change which is lowest.", "r²SCAN can give a metal moments that are too large, or that the real one lacks, and can choose the wrong order."], "caution": "The crystal's structure or ground state is in some doubt; see the notes after the results.", "structure": {"cell": {"a": 16.41, "b": 5.459, "c": 6.862, "beta": 113.42}, "sites": [["Sr", "4i", 0.1132, 0, 0.7031], ["Sr", "4i", 0.2107, 0, 0.2906], ["Sr", "4i", 0.4521, 0, 0.7124], ["Al", "2a", 0, 0, 0], ["Ir", "4i", 0.3342, 0, 1.0003], ["O", "4e", 0.25, 0.25, 0], ["O", "4i", 0.0512, 0, 0.309], ["O", "4i", 0.2813, 0, 0.6766], ["O", "4i", 0.3892, 0, 0.3226], ["O", "8j", 0.082, 0.2469, -0.0001]], "relaxed_in": "r²SCAN", "starting_structure": "a guess, made by putting other elements into another crystal's structure, and relaxing or resizing it with learned potentials"}, "values": {"filled_shells": {"Al 3p": {"electrons_per_atom": 0.6, "centre_eV": -5.24, "lower_mark_eV": -7.7, "upper_mark_eV": -2.7}, "Ir 5d": {"electrons_per_atom": 6.5, "centre_eV": -4.5, "lower_mark_eV": -7.8, "upper_mark_eV": -0.6}, "O 2p": {"electrons_per_atom": 5.2, "centre_eV": -3.64, "lower_mark_eV": -6.8, "upper_mark_eV": -1.6}}, "states_at_the_fermi_level_per_eV_per_atom": 0.056, "mean_states_per_eV_per_atom_in_ranges_from_the_fermi_level": {"−1.5 to 0 eV": 0.27, "−0.3 to 0 eV": 0.04, "0 to 0.3 eV": 0.39, "0 to 1.5 eV": 0.095}, "shares_at_the_fermi_level_percent": {"Ir 5d": 55, "O 2p": 37, "Sr 4d": 5, "the rest": 2}, "states_at_the_fermi_level_per_eV_per_atom_of_its_element": {"Sr 4d": 0.01, "Al 3p": 0.002, "Ir 5d": 0.33, "O 2p": 0.036}}, "ground_state": {"method": "r²SCAN", "program": "our DFT code", "energy_above_hull_meV_per_atom": 0, "magnetic_order": "ferromagnetic", "kind_of_order_is_decided_in_this_method": false}, "notes_on_the_results": {"notes": ["Within 1.5 eV of the Fermi level the density of states, per eV and atom and averaged over about 0.1 eV, is highest (0.79) at −0.60 eV. It stays above half of that from −0.78 to −0.48 eV. Within 1.5 eV of the Fermi level it is lowest (0.000) at +1.15 eV.", "The remaining notes are on the crystal's structure and ground state.", "The magnetic order is undecided, since the lowest states are too close to rank with confidence.", "Spin–orbit coupling takes the ground state's density of states at the Fermi level from 0.06 to 0.16 per eV per atom."]}, "run_times": {"this_property": ["Our DFT code, r²SCAN single point with density of states, 2 runs (21 atoms, 294 k-points, 1,859-point k-mesh for the density of states, spin-polarised): 3.4 to 3.6 min each on 16 vCPUs (AMD EPYC).", "Of these, the runs added for the analysis of the shells (methods run: r²SCAN) used 58 vCPU-minutes.", "Of these, the runs added for the analysis of the Fermi level (methods run: r²SCAN) used 54 vCPU-minutes.", "A calculation may also rest on runs that weren't added for it."]}}